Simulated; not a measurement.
{"material": "P4/mmm CoPt(101) on R-3 CrI₃(0001)", "family": "metals on semiconductors and insulators", "design": {"substrate": "CrI3", "film": "CoPt", "fit": 1}, "method": "One abrupt interface between two stoichiometric slabs in vacuum, at 0 K, with the film strained to the substrate. Indices are on the axes of each space group's standard setting. Each crystal was relaxed beforehand in r²SCAN+rVV10 in VASP. The learned potential PET-MAD ranked its faces and endings, and with D3 chose the arrangement, and but for magnetic metals and some other magnets set the film's thinning and inner displacements and each slab's far face, which DFT holds as they are. r²SCAN+rVV10 in our DFT code (PAW, 480 eV, dipole correction) relaxed up to 6 Å on each side of the interface, and the same atoms of each slab alone, for up to three pairs of endings. The values are those of the pair with the highest work of separation less the cost of its two cuts, which is the potential's less what the bare slabs gain in DFT. Band edges are those of the unstrained bulk crystals in HSE06, plus any spin–orbit shift from r²SCAN in VASP, lined up by the atoms' potentials in each slab's middle, and followed to the interface along any field there.", "check_against_measurements": {"summary": "The barriers were compared with published measurements on 249 pairs, whatever face was measured and with a pair's two barriers related by its measured gap, and were 0.45 eV off for electrons and 0.53 for holes (root mean square), with the largest misses on wide gaps. Their differences between two substrates under one metal beat predicting none, though for electrons only narrowly without the gaps of over 5 eV, but those between two metals on one substrate didn't: they were 0.44 eV off against 0.38, though 70% of those measured at 0.2 eV or more had the right sign. The works were compared with those of 62 pairs, mostly from liquid drops on ceramics or glass and then raised by 28% (the median by which the solid metals' calculated surface energies exceed their liquids' measured surface tensions), and were 0.76 J/m² too high on average, most of all on nitrides, SiC and diamond, and their differences were worse than predicting none (1.04 against 0.54 J/m²). The dipole is unchecked. Where two metals' barriers were calculated to differ by 0.65 eV or more, the measured difference was typically a third of that, so a ranking of metals is the calculation's, and may not hold in real contacts. The 25 electron barriers that were calculated at 0.6 eV or less, with 1.5 eV or more for holes, were 0.5 eV too low on average. About a fifth of the library was added after this comparison: most of its magnets, ordered alloys and semimetals, every crystal of over 24 atoms, and those with Pr, Nd or a noble gas. Eleven electron barriers with those metals, seven of them Cr's, were then 0.77 eV off, or 0.43 without Cr on BN, which was 2.2 eV too low. Three more were stopped unfinished.", "properties": {"electron barrier": {"bar": "missed, with an error in a change of substrate of 0.63 eV, against a bar of 0.40 and 1.31 for predicting no change", "least_change_taken_as_resolved": "0.65 eV"}, "hole barrier": {"bar": "missed, with an error in a change of substrate of 0.80 eV, against a bar of 0.40 and 1.71 for predicting no change", "least_change_taken_as_resolved": "0.8 eV"}}, "failed": {"a barrier's change between two metals on one substrate": "an error of 0.44 eV, against a bar of 0.40 and 0.38 for predicting no change", "work of separation": "an error in a change of 1.04 J/m², against a bar of 0.45 and 0.54 for predicting no change"}}, "known_limit": "Against measurements of liquid metals on crystals with a gap, this method's works of separation did worse than predicting no change. They are those of ideal, clean faces, and can be many times the measured ones, above all on diamond, SiC and nitrides. Our DFT code often warns that a k-mesh, which is shifted off Γ, lacks the crystal's symmetry. For 107 bulk crystals with that warning, the HSE06 gaps were within 0.1 eV of VASP's. Its effect on the slabs is untested.", "warnings": ["HSE06 can miss a magnet's gap by over 1 eV. It makes those of iron(III)'s and chromium(III)'s oxides too wide, and those of manganese(II)'s compounds too narrow.", "Only one relative direction of the two magnets' spins was tried, with their net moments parallel.", "Nothing tests how far the two crystals would react in time, or whether this interface could be grown. Other faces, endings or oxygen contents can give very different values."], "substrate": {"formula": "CrI3", "space_group": "R-3", "lattice_lengths_A": [6.891, 6.891, 19.985], "face": "(0001)", "cells_in_the_ending": 1, "outer_planes_before_relaxing": "I₃, Cr₂ at 1.6 Å", "on_the_relaxed_bare_face": "each element's outermost atom lies at a depth of 0.0 Å for I and 1.6 Å for Cr", "hse06_gap_eV": 1.48, "r2scan_rvv10_gap_without_spin_orbit_coupling_eV": 1.33, "spin_orbit_coupling_included": true, "bare_ionisation_energy_eV": 5.97, "bare_electron_affinity_eV": 4.49}, "film": {"formula": "CoPt", "space_group": "P4/mmm", "lattice_lengths_A": [2.672, 2.672, 3.711], "face": "(101)", "cells_in_the_ending": 1, "outer_planes_before_relaxing": "CoPt, CoPt at 2.2 Å", "on_the_relaxed_bare_face": "each element's outermost atom lies at a depth of 0.0 Å for Pt and 0.1 Å for Co", "note": "The lattice lengths are the unstrained crystal's, and the bare levels the strained film's.", "bare_work_function_eV": 5.2}, "fit": "7 cells of CoPt(101) on 2 of CrI₃(0001), with [12-1] along [11-20], in 82.3 Å² and 148 atoms; the film is strained by −1.4% and −2.5% in the plane and +2.1% along its normal", "values": {"electron_barrier_eV": 0.51, "hole_barrier_eV": 0.97, "work_of_separation_J_per_m2": 0.75, "shortest_distance_across_A": 2.76, "interface_dipole_eV": 0.2}, "standard_errors": {}, "definitions": {"electron_barrier_eV": "The substrate's conduction edge less the Fermi level.", "hole_barrier_eV": "The Fermi level less the substrate's valence edge.", "work_of_separation_J_per_m2": "The energy to part the interface into two relaxed slabs, with the film still strained.", "shortest_distance_across_A": "The shortest distance between an atom of the substrate and one of the film.", "interface_dipole_eV": "How far joining raises the film's levels against the substrate's, from where a common vacuum level puts them."}, "search": ["the learned potential PET-MAD, with D3's dispersion, relaxed 32 placings, and has a work of separation of 0.68 J/m² for this one", "CrI₃ ends, before relaxing and in one cell of its face, in I₃, Cr₂ at 1.6 Å", "CoPt ends, before relaxing and in one cell of its face, in CoPt, CoPt at 2.2 Å", "CoPt's (101) is (111) on the fcc-like axes that are often used for it", "the potential has no spin, and was given Al in place of Cr and Ni in place of Co", "in the search, magnetic CrI₃ kept its bulk's structure throughout", "in the search, ferromagnetic CoPt kept its bulk's structure throughout"], "other_endings": [], "bonding": "shortest distance across 2.76 Å (Pt–I, the film's atom first); contacts within 1.17 times their covalent radii and 0.7 Å of both atoms' shortest: Pt–I 4.9 per nm² at 2.76–3.15 Å, Co–I 3.6 per nm² at 2.77–2.86 Å", "magnetism": ["bulk CrI₃ is ferromagnetic, with 3.2 µB on Cr and 3.0 µB for each formula unit, which came lowest from 8 collinear starts in VASP's r²SCAN before it was relaxed, by 2 meV for each magnetic atom; longer and non-collinear orders weren't tried, and the real crystal's may differ", "in our DFT code's spheres, which differ from VASP's, its magnetic atoms nearest the interface have 3.3 to 3.4 µB on Cr, against 3.1 µB on Cr at the bare face; inside the slab they have 3.1 µB on Cr", "CrI₃'s spin–orbit shifts are for one arbitrary direction of its spins", "with spins started as in the bulk, the joined cell has 151.4 µB, and its parts 149.8"], "moments_of_the_structures_atoms_bohr_magnetons": [-0.07, -0.07, -0.07, 3.07, 3.06, -0.07, -0.07, -0.07, -0.07, -0.07, -0.07, 3.07, 3.07, -0.07, -0.07, -0.07, -0.07, -0.07, -0.07, 3.07, 3.07, -0.07, -0.07, -0.07, -0.07, -0.06, -0.07, 3.37, 3.37, -0.04, -0.05, -0.05, -0.07, -0.07, -0.07, 3.07, 3.06, -0.07, -0.07, -0.07, -0.07, -0.07, -0.07, 3.07, 3.07, -0.07, -0.07, -0.07, -0.07, -0.07, -0.07, 3.07, 3.07, -0.07, -0.07, -0.07, -0.06, -0.06, -0.06, 3.31, 3.32, -0.04, -0.04, -0.05, 2.2, 0.34, 2.18, 0.41, 2.17, 0.37, 2.16, 0.37, 2.15, 0.43, 2.15, 0.32, 2.2, 0.34, 2.17, 0.42, 2.17, 0.37, 2.15, 0.37, 2.17, 0.42, 2.18, 0.29, 2.2, 0.34, 2.17, 0.42, 2.17, 0.38, 2.15, 0.37, 2.17, 0.42, 2.15, 0.34, 2.2, 0.34, 2.17, 0.41, 2.17, 0.37, 2.16, 0.37, 2.18, 0.42, 2.18, 0.3, 2.2, 0.34, 2.18, 0.41, 2.17, 0.37, 2.16, 0.37, 2.17, 0.43, 2.08, 0.35, 2.2, 0.34, 2.18, 0.41, 2.17, 0.37, 2.16, 0.37, 2.17, 0.42, 2.1, 0.31, 2.2, 0.34, 2.18, 0.41, 2.17, 0.37, 2.15, 0.38, 2.18, 0.43, 2.13, 0.34], "structure": {"cell_A": [[6.891, 0.0, 0.0], [0.0, 11.936, 0.0], [0.0, 0.0, 50.4]], "symbols": "I I I Cr Cr I I I I I I Cr Cr I I I I I I Cr Cr I I I I I I Cr Cr I I I I I I Cr Cr I I I I I I Cr Cr I I I I I I Cr Cr I I I I I I Cr Cr I I I Co Pt Co Pt Co Pt Co Pt Co Pt Co Pt Co Pt Co Pt Co Pt Co Pt Co Pt Co Pt Co Pt Co Pt Co Pt Co Pt Co Pt Co Pt Co Pt Co Pt Co Pt Co Pt Co Pt Co Pt Co Pt Co Pt Co Pt Co Pt Co Pt Co Pt Co Pt Co Pt Co Pt Co Pt Co Pt Co Pt Co Pt Co Pt Co Pt Co Pt Co Pt Co Pt", "substrate_atoms": 64, "positions_from_the_learned_potential_A": [[2.23, 0.1, 6.78], [2.42, 3.98, 6.78], [5.69, 1.88, 6.78], [3.45, 1.99, 8.34], [6.89, 0.0, 8.35], [1.22, 1.89, 9.91], [4.47, 3.97, 9.91], [4.65, 0.11, 9.91], [2.23, 4.08, 13.44], [5.87, 2.0, 13.44], [5.69, 5.86, 13.44], [3.45, 5.97, 15.0], [6.89, 3.98, 15.01], [1.22, 5.86, 16.57], [1.03, 1.98, 16.57], [4.65, 4.09, 16.57], [5.68, 2.09, 20.11], [2.42, 0.01, 20.11], [2.24, 3.87, 20.11], [0.0, 3.98, 21.66], [3.45, 1.99, 21.67], [4.66, 3.88, 23.23], [1.03, 5.96, 23.23], [1.2, 2.1, 23.23], [2.23, 0.1, 26.77], [2.42, 3.98, 26.77], [5.69, 1.88, 26.77], [3.45, 1.99, 28.32], [6.89, 0.0, 28.33], [1.22, 1.89, 29.89], [4.47, 3.97, 29.89], [4.65, 0.11, 29.89], [5.68, 6.07, 6.78], [5.87, 9.95, 6.78], [2.24, 7.85, 6.78], [0.0, 7.96, 8.34], [3.45, 5.97, 8.35], [4.66, 7.85, 9.91], [1.03, 9.94, 9.91], [1.2, 6.08, 9.91], [5.68, 10.05, 13.44], [2.42, 7.96, 13.44], [2.24, 11.83, 13.44], [0.0, 11.94, 15.0], [3.45, 9.95, 15.01], [4.66, 11.83, 16.57], [4.47, 7.95, 16.57], [1.2, 10.06, 16.57], [2.23, 8.06, 20.11], [5.87, 5.97, 20.11], [5.69, 9.84, 20.11], [3.45, 9.95, 21.66], [6.89, 7.96, 21.67], [1.22, 9.84, 23.23], [4.47, 11.93, 23.23], [4.65, 8.07, 23.23], [5.68, 6.07, 26.77], [5.87, 9.95, 26.77], [2.24, 7.85, 26.77], [0.0, 7.96, 28.32], [3.45, 5.97, 28.33], [4.66, 7.85, 29.89], [1.03, 9.94, 29.89], [1.2, 6.08, 29.89], [2.69, 6.85, 43.62], [2.2, 9.41, 43.62], [1.69, 8.02, 41.4], [4.15, 7.16, 41.4], [0.68, 9.18, 39.19], [3.14, 8.33, 39.19], [2.62, 6.93, 36.98], [2.13, 9.49, 36.98], [1.62, 8.1, 34.76], [4.08, 7.25, 34.76], [3.56, 5.85, 32.55], [3.07, 8.41, 32.55], [0.73, 5.15, 43.62], [0.23, 7.7, 43.62], [6.61, 6.31, 41.4], [2.18, 5.46, 41.4], [5.6, 7.48, 39.19], [1.17, 6.62, 39.19], [0.65, 5.23, 36.98], [0.16, 7.79, 36.98], [6.54, 6.39, 34.76], [2.11, 5.54, 34.76], [1.59, 4.15, 32.55], [1.1, 6.7, 32.55], [4.66, 8.56, 43.62], [4.17, 11.11, 43.62], [3.66, 9.72, 41.4], [6.12, 8.87, 41.4], [2.65, 10.89, 39.19], [5.11, 10.03, 39.19], [4.59, 8.64, 36.98], [4.1, 11.2, 36.98], [3.58, 9.8, 34.76], [6.05, 8.95, 34.76], [5.53, 7.56, 32.55], [5.04, 10.12, 32.55], [1.71, 0.03, 43.62], [1.22, 2.59, 43.62], [0.7, 1.2, 41.4], [3.16, 0.34, 41.4], [6.58, 2.36, 39.19], [2.15, 1.51, 39.19], [1.64, 0.11, 36.98], [1.15, 2.67, 36.98], [0.63, 1.28, 34.76], [3.09, 0.43, 34.76], [2.58, 10.97, 32.55], [2.08, 1.59, 32.55], [6.63, 10.26, 43.62], [6.14, 0.88, 43.62], [5.62, 11.43, 41.4], [1.19, 10.57, 41.4], [4.62, 0.65, 39.19], [0.19, 11.74, 39.19], [6.56, 10.34, 36.98], [6.07, 0.97, 36.98], [5.55, 11.51, 34.76], [1.12, 10.66, 34.76], [0.61, 9.26, 32.55], [0.11, 11.82, 32.55], [3.68, 1.74, 43.62], [3.19, 4.29, 43.62], [2.67, 2.9, 41.4], [5.13, 2.05, 41.4], [1.66, 4.06, 39.19], [4.12, 3.21, 39.19], [3.61, 1.82, 36.98], [3.12, 4.38, 36.98], [2.6, 2.98, 34.76], [5.06, 2.13, 34.76], [4.54, 0.74, 32.55], [4.05, 3.29, 32.55], [5.65, 3.44, 43.62], [5.16, 6.0, 43.62], [4.64, 4.61, 41.4], [0.21, 3.75, 41.4], [3.63, 5.77, 39.19], [6.09, 4.92, 39.19], [5.58, 3.52, 36.98], [5.08, 6.08, 36.98], [4.57, 4.69, 34.76], [0.14, 3.84, 34.76], [6.51, 2.44, 32.55], [6.02, 5.0, 32.55]], "relaxed_positions_A": [[2.23, 0.1, 6.78], [2.42, 3.98, 6.78], [5.69, 1.88, 6.78], [3.45, 1.99, 8.34], [6.89, 0.0, 8.35], [1.22, 1.89, 9.91], [4.47, 3.97, 9.91], [4.65, 0.11, 9.91], [2.23, 4.08, 13.44], [5.87, 2.0, 13.44], [5.69, 5.86, 13.44], [3.45, 5.97, 15.0], [6.89, 3.98, 15.01], [1.22, 5.86, 16.57], [1.03, 1.98, 16.57], [4.65, 4.09, 16.57], [5.68, 2.09, 20.11], [2.42, 0.01, 20.11], [2.24, 3.87, 20.11], [0.0, 3.98, 21.66], [3.45, 1.99, 21.67], [4.66, 3.88, 23.23], [1.03, 5.96, 23.23], [1.2, 2.1, 23.23], [2.23, 0.06, 26.73], [2.37, 4.01, 26.72], [5.72, 1.9, 26.73], [3.44, 1.99, 28.22], [6.89, -0.02, 28.27], [1.21, 1.95, 29.9], [4.55, 3.95, 29.87], [4.61, 0.04, 29.88], [5.68, 6.07, 6.78], [5.87, 9.95, 6.78], [2.24, 7.85, 6.78], [0.0, 7.96, 8.34], [3.45, 5.97, 8.35], [4.66, 7.85, 9.91], [1.03, 9.94, 9.91], [1.2, 6.08, 9.91], [5.68, 10.05, 13.44], [2.42, 7.96, 13.44], [2.24, 11.83, 13.44], [0.0, 11.94, 15.0], [3.45, 9.95, 15.01], [4.66, 11.83, 16.57], [4.47, 7.95, 16.57], [1.2, 10.06, 16.57], [2.23, 8.06, 20.11], [5.87, 5.97, 20.11], [5.69, 9.84, 20.11], [3.45, 9.95, 21.66], [6.89, 7.96, 21.67], [1.22, 9.84, 23.23], [4.47, 11.93, 23.23], [4.65, 8.07, 23.23], [5.7, 6.03, 26.72], [5.82, 9.94, 26.73], [2.28, 7.89, 26.72], [0.01, 7.95, 28.22], [3.45, 5.98, 28.25], [4.64, 7.89, 29.9], [1.09, 9.9, 29.92], [1.16, 6.03, 29.84], [2.65, 6.9, 43.58], [2.16, 9.46, 43.58], [1.64, 8.07, 41.36], [4.1, 7.22, 41.36], [0.63, 9.23, 39.15], [3.1, 8.38, 39.15], [2.62, 6.95, 36.98], [2.12, 9.51, 36.96], [1.62, 8.09, 34.71], [4.09, 7.25, 34.79], [3.59, 5.81, 32.71], [3.07, 8.4, 32.58], [0.68, 5.2, 43.58], [0.19, 7.76, 43.58], [6.56, 6.36, 41.36], [2.13, 5.51, 41.36], [5.56, 7.53, 39.15], [1.13, 6.68, 39.15], [0.64, 5.25, 36.97], [0.14, 7.81, 36.95], [6.56, 6.4, 34.72], [2.11, 5.56, 34.8], [1.6, 4.09, 32.7], [1.12, 6.67, 32.53], [4.62, 8.61, 43.58], [4.13, 11.17, 43.58], [3.61, 9.77, 41.36], [6.07, 8.92, 41.36], [2.6, 10.94, 39.15], [5.06, 10.09, 39.15], [4.58, 8.67, 36.96], [4.07, 11.23, 36.94], [3.6, 9.79, 34.76], [6.06, 8.95, 34.77], [5.56, 7.55, 32.59], [5.02, 10.14, 32.61], [1.67, 0.08, 43.58], [1.17, 2.64, 43.58], [0.66, 1.25, 41.36], [3.12, 0.4, 41.36], [6.54, 2.41, 39.15], [2.11, 1.56, 39.15], [1.62, 0.13, 36.95], [1.13, 2.69, 36.96], [0.65, 1.27, 34.76], [3.09, 0.44, 34.73], [2.57, 10.92, 32.62], [2.07, 1.58, 32.52], [6.59, 10.31, 43.58], [6.1, 0.94, 43.58], [5.58, 11.48, 41.36], [1.15, 10.63, 41.36], [4.57, 0.71, 39.15], [0.14, 11.79, 39.15], [6.54, 10.36, 36.96], [6.05, 0.99, 36.96], [5.57, 11.5, 34.76], [1.13, 10.65, 34.79], [0.62, 9.24, 32.62], [0.1, 11.82, 32.63], [3.64, 1.79, 43.58], [3.14, 4.35, 43.58], [2.63, 2.95, 41.36], [5.09, 2.1, 41.36], [1.62, 4.12, 39.15], [4.08, 3.26, 39.15], [3.59, 1.84, 36.95], [3.1, 4.39, 36.96], [2.62, 2.98, 34.72], [5.05, 2.14, 34.77], [4.57, 0.72, 32.57], [4.06, 3.29, 32.53], [5.6, 3.49, 43.58], [5.11, 6.05, 43.58], [4.6, 4.66, 41.36], [0.17, 3.81, 41.36], [3.59, 5.82, 39.15], [6.05, 4.97, 39.15], [5.56, 3.54, 36.97], [5.07, 6.1, 36.95], [4.58, 4.68, 34.76], [0.14, 3.84, 34.8], [6.53, 2.41, 32.7], [6.01, 5.02, 32.6]], "largest_force_eV_per_A": 0.05}, "run_times": ["structure search with the learned potential PET-MAD and D3 (148 atoms): 97 s on 16 vCPUs (Intel Xeon).", "r²SCAN+rVV10 potentials and edges of a bulk crystal in our DFT code (8 atoms): 17 s on 16 vCPUs (AMD EPYC).", "HSE06 band edges of a bulk crystal in our DFT code (8 atoms): 21 s on 16 vCPUs (AMD EPYC).", "r²SCAN+rVV10 relaxation of a slab in our DFT code, 3 runs (64 to 148 atoms): 37 to 2,218 s each on 16 vCPUs (AMD EPYC).", "r²SCAN+rVV10 single point of a slab in our DFT code (148 atoms): 2,056 s on 60 vCPUs (AMD EPYC).", "r²SCAN+rVV10 single point of a slab in our DFT code, 2 runs (64 to 84 atoms): 137 to 183 s each on 16 vCPUs (AMD EPYC, Intel Xeon)."]}